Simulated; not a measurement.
{"formula": "MgIr3(SO4)6", "space_group": "R3", "property": "magnetic ground state among collinear orders", "method": {"name": "r²SCAN", "program": "The DFT code, and the DFT code for spin–orbit coupling, in r²SCAN's locally collinear form", "known_error": "On oxides and halides that come out as metals without a U in our tests, it told rightly whether a magnet has a net moment or is an antiferromagnet in 25 of 44, and gave moments to 32 of 38 that have no magnetic order. Its competing phases and elements may have used any of our builds. Put on one zero, their energies agreed within 0.13 meV per atom in nine of ten, but about one magnetic run in fifty ended in another state."}, "notes": ["The moments are spins alone, and a site's is that within a sphere whose radius is about 0.4 of its atom's shortest bond.", "A label such as Ir1 counts that element's sites, in the structure's order.", "The values with spin–orbit coupling rest on a further run, with no atom moved and the spins started along c. All the others leave it out.", "Without a U, r²SCAN can turn an insulating oxide or halide with moments into a metal.", "r²SCAN can give a metal moments that are too large, or that the real one lacks, and can choose the wrong order."], "caution": "Some of these results are doubtful; see the notes after them.", "structure": {"cell": {"a": 8.137, "c": 22.335}, "sites": [["Mg", "3a", 0, 0, 0.0001], ["Ir", "3a", 0, 0, 0.2063], ["Ir", "3a", 0, 0, 0.5128], ["Ir", "3a", 0, 0, 0.714], ["S", "9b", 0.0006, 0.2966, 0.6075], ["S", "9b", 0.043, 0.6683, 0.7764], ["O", "9b", 0.0102, 0.8041, 0.0545], ["O", "9b", 0.0558, 0.2218, 0.9443], ["O", "9b", 0.0947, 0.2355, 0.5613], ["O", "9b", 0.0955, 0.535, 0.9259], ["O", "9b", 0.1184, 0.4555, 0.333], ["O", "9b", 0.1685, 0.7185, 0.4372], ["O", "9b", 0.1866, 0.7627, 0.8253], ["O", "9b", 0.1967, 0.762, 0.1267]], "relaxed_in": "r²SCAN", "starting_structure": "a guess, made by putting other elements into another crystal's structure, and relaxing or resizing it with learned potentials"}, "values": {"magnetic_order": "ferromagnetic", "kind_of_order_is_decided_in_this_method": true, "net_moment_μB_per_formula_unit": 1.0, "magnetisation_T": 0.027, "site_moments_μB": {"Ir1": 0.1, "Ir2": 0.27, "Ir3": 0.09}, "spin_polarisation_at_fermi_level_percent": -97, "whole_band_gap_of_the_insulating_spin_eV": 2.67, "with_spin_orbit": {"sizes_of_spin_moments_μB": {"Ir": {"from": 0.01, "to": 0.08}}, "net_spin_moment_μB_per_formula_unit": 0.26}, "without_it_on_the_same_k_points": {"sizes_of_spin_moments_μB": {"Ir": {"from": 0.09, "to": 0.28}}, "net_spin_moment_μB_per_formula_unit": 1.0}, "list_of_orders": [{"order": "parallel spins", "energy_meV_per_magnetic_atom": 0}, {"order": "spins opposed in 2/3 of the Ir2–Ir2 pairs at 8.14 Å and 1/3 at 8.80 Å", "energy_meV_per_magnetic_atom": 5.7}, {"order": "spins opposed in none of the Ir2–Ir2 pairs at 8.14 Å and all at 8.80 Å", "energy_meV_per_magnetic_atom": 6.2}, {"order": "spins opposed in 2/3 of the Ir2–Ir2 pairs at 8.14 Å and 2/3 at 8.80 Å", "energy_meV_per_magnetic_atom": 7.9}]}, "ground_state": {"method": "r²SCAN", "program": "The DFT code, and the DFT code for spin–orbit coupling, in r²SCAN's locally collinear form", "energy_above_hull_meV_per_atom": 0}, "notes_on_the_results": {"notes": ["By their coarse meshes of k-points, the list's energies can be several meV off.", "The polarisation is averaged over about 0.1 eV, and is negative since it favours the minority spin.", "No state is clearly lower than this one, of those found from 11 collinear starts. The list's distances and energies, per magnetic atom, are from rougher runs with fewer k-points, on the structure relaxed from parallel spins. Most of the moment lies outside the spheres of the atoms that count as magnetic, so these energies aren't couplings between those atoms' spins. The list leaves out the state without moments, which lies at +77. The atoms that count as magnetic here are 1/3 of the Ir.", "The Ir ions lie on a symmetry axis and, by a rough count from the net moment, may have their d level partly filled. Uniform strains that split it led to no clearly lower state, but no run started from a Jahn–Teller distortion that alternates from ion to ion. So r²SCAN could have missed a gap that needs such a distortion, or an order of the orbitals or charges.", "Holding a net 5 μB per Ir in place of 1 costs 4.3 eV with no atom moved, so that wasn't relaxed.", "The ground state's Fermi level lies less than 0.1 eV below a gap of about 2.4 eV, with 1 hole between them for every 34 atoms. A functional without exact exchange, or a high symmetry, can spread out a carrier that the real crystal traps. It is a half-metal, with its gap in the majority spin.", "Spin–orbit coupling takes the ground state's density of states at the Fermi level from 0.26 to 0.36 per eV per atom. The states vary steeply with energy near the Fermi level, so their average can be far from the density at that level itself.", "With spin–orbit coupling, Ir's spin density can point many ways within each atom, and r²SCAN has no unique form for that. The run with it takes the locally collinear form, which follows the spin's direction at each point. The gap and Ir's spin can depend strongly on that choice, and on the code. The projected form, which is the DFT code's default and takes only the spin along one axis, tends to give narrower gaps, and the multicollinear form wider ones. None is known to be the most accurate.", "The integral of the spin density's size, whatever its direction, is 0.95 μB per formula unit with the coupling and 1.08 without it."]}}